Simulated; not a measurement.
{"series": "Ordered monolayers: R = ethyl; bare monoclinic WO₃(001); 1.84 molecules per nm²", "what_changes": "the head", "about": "These values are gathered from the members' own records, and the series may have further members that aren't given here. A pair of members is compared in the methods that have both. The methods disagree on it if two put it in opposite orders, each by more than any stated margin, and it's otherwise too close to tell if one is within that margin. Signs are counted likewise. A percentage is null where the mean size is within the margin. Agreement between methods doesn't show that they're right.", "quantities": [{"quantity": "the energy of the equation, per molecule, in eV", "methods_and_checks": ["Plane-wave PAW DFT in VASP 6.6.1, at 0 K with no vibrations. rev-vdW-DF2 relaxed the structures, and r²SCAN+rVV10, optB88-vdW and BEEF-vdW are single points on those. These calculations missed our marks against measured monolayers, as their changes of work function are off by 69 to 87%, mostly too negative, and their energies are unchecked. A second, harder search of 55 random layers found a packing over 0.1 eV lower for 3 of them, by up to 0.3 eV (16%). It moved their changes of work function, which depend strongly on the packing, by about 0.14 eV (12%) on average, and by up to 1.6 eV."], "members": [{"member": "R–COOH → RCOO* + H*", "note": "Protons moved as it relaxed. In each cell the molecules have given none to the face, where by the equation they give 1. The values are of the relaxed structure.", "rev-vdW-DF2": -1.38, "r²SCAN+rVV10": -1.48, "optB88-vdW": -1.54, "BEEF-vdW": -0.98}, {"member": "R–PO(OH)₂ → RPO₃H* + H*", "note": "Protons moved as it relaxed. In each cell the molecules have given none to the face, where by the equation they give 1. The values are of the relaxed structure.", "rev-vdW-DF2": -2.12, "r²SCAN+rVV10": -2.26, "optB88-vdW": -2.3, "BEEF-vdW": -1.56}, {"member": "R–SH → RS* + H*", "note": "Protons moved as it relaxed. In each cell the molecules have given none to the face, where by the equation they give 1. The values are of the relaxed structure.", "rev-vdW-DF2": -1.06, "r²SCAN+rVV10": -1.14, "optB88-vdW": -1.18, "BEEF-vdW": -0.68}], "agreement": {"margin": 0.1, "all methods": {"on_each_member's_sign": {"agree": 3, "disagree": 0}, "on_each_pair's_order": {"agree": 3, "disagree": 0}}, "r²SCAN+rVV10 against rev-vdW-DF2": {"on_each_member's_sign": {"agree": 3, "disagree": 0}, "on_each_pair's_order": {"agree": 3, "disagree": 0}, "mean_difference": -0.107, "mean_absolute_difference_as_percent_of_the_mean_size": 7.0, "mean_absolute_difference_in_changes_between_members_as_percent_of_their_mean_size": 5.7}, "optB88-vdW against rev-vdW-DF2": {"on_each_member's_sign": {"agree": 3, "disagree": 0}, "on_each_pair's_order": {"agree": 3, "disagree": 0}, "mean_difference": -0.153, "mean_absolute_difference_as_percent_of_the_mean_size": 10.1, "mean_absolute_difference_in_changes_between_members_as_percent_of_their_mean_size": 5.7}, "BEEF-vdW against rev-vdW-DF2": {"on_each_member's_sign": {"agree": 3, "disagree": 0}, "on_each_pair's_order": {"agree": 3, "disagree": 0}, "mean_difference": 0.447, "mean_absolute_difference_as_percent_of_the_mean_size": 29.4, "mean_absolute_difference_in_changes_between_members_as_percent_of_their_mean_size": 17.0}}}, {"quantity": "the change of work function, in eV", "methods_and_checks": ["Plane-wave PAW DFT in VASP 6.6.1, at 0 K with no vibrations. rev-vdW-DF2 relaxed the structures, and r²SCAN+rVV10, optB88-vdW and BEEF-vdW are single points on those. These calculations missed our marks against measured monolayers, as their changes of work function are off by 69 to 87%, mostly too negative, and their energies are unchecked. A second, harder search of 55 random layers found a packing over 0.1 eV lower for 3 of them, by up to 0.3 eV (16%). It moved their changes of work function, which depend strongly on the packing, by about 0.14 eV (12%) on average, and by up to 1.6 eV."], "members": [{"member": "R–COOH → RCOO* + H*", "note": "Protons moved as it relaxed. In each cell the molecules have given none to the face, where by the equation they give 1. The values are of the relaxed structure.", "rev-vdW-DF2": -1.43, "r²SCAN+rVV10": -1.46, "optB88-vdW": -1.43, "BEEF-vdW": -1.42}, {"member": "R–PO(OH)₂ → RPO₃H* + H*", "note": "Protons moved as it relaxed. In each cell the molecules have given none to the face, where by the equation they give 1. The values are of the relaxed structure.", "rev-vdW-DF2": -1.17, "r²SCAN+rVV10": -1.18, "optB88-vdW": -1.17, "BEEF-vdW": -1.17}, {"member": "R–SH → RS* + H*", "note": "Protons moved as it relaxed. In each cell the molecules have given none to the face, where by the equation they give 1. The values are of the relaxed structure.", "rev-vdW-DF2": -1.32, "r²SCAN+rVV10": -1.33, "optB88-vdW": -1.32, "BEEF-vdW": -1.29}], "agreement": {"margin": 0.3, "all methods": {"on_each_member's_sign": {"agree": 3, "disagree": 0}, "on_each_pair's_order": {"agree": 0, "disagree": 0, "too_close_to_tell": 3}}, "r²SCAN+rVV10 against rev-vdW-DF2": {"on_each_member's_sign": {"agree": 3, "disagree": 0}, "on_each_pair's_order": {"agree": 0, "disagree": 0, "too_close_to_tell": 3}, "mean_difference": -0.0167, "mean_absolute_difference_as_percent_of_the_mean_size": 1.3, "mean_absolute_difference_in_changes_between_members_as_percent_of_their_mean_size": null}, "optB88-vdW against rev-vdW-DF2": {"on_each_member's_sign": {"agree": 3, "disagree": 0}, "on_each_pair's_order": {"agree": 0, "disagree": 0, "too_close_to_tell": 3}, "mean_difference": 0.0, "mean_absolute_difference_as_percent_of_the_mean_size": 0.0, "mean_absolute_difference_in_changes_between_members_as_percent_of_their_mean_size": null}, "BEEF-vdW against rev-vdW-DF2": {"on_each_member's_sign": {"agree": 3, "disagree": 0}, "on_each_pair's_order": {"agree": 0, "disagree": 0, "too_close_to_tell": 3}, "mean_difference": 0.0133, "mean_absolute_difference_as_percent_of_the_mean_size": 1.0, "mean_absolute_difference_in_changes_between_members_as_percent_of_their_mean_size": null}}}]}